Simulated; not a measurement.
{"material": "P6₃/mmc Tc(10-11) on F-43m ZnS(110)", "family": "metals on semiconductors and insulators", "design": {"substrate": "ZnS", "film": "Tc", "fit": 1}, "method": "One abrupt interface between two stoichiometric slabs in vacuum, at 0 K, with the film strained to the substrate. Each crystal was relaxed beforehand in r²SCAN+rVV10 in VASP. The learned potential PET-MAD ranked its faces and endings, and with D3 chose the arrangement, and but for a ferromagnet set the film's thinning and inner displacements and each slab's far face, which DFT holds as they are. r²SCAN+rVV10 in our DFT code (PAW, 480 eV, dipole correction) relaxed up to 6 Å on each side of the interface, and the same atoms of each slab alone, for up to three pairs of endings. The values are those of the pair with the highest work of separation less what its two cuts cost in the potential. Band edges are those of the unstrained bulk crystals in HSE06, plus any spin–orbit shift from r²SCAN in VASP, lined up by the atoms' potentials in each slab's middle, and followed to the interface along any field there.", "check_against_measurements": {"summary": "The barriers were compared with published measurements on 249 pairs, whatever face was measured and with a pair's two barriers related by its measured gap, and were 0.45 eV off for electrons and 0.53 for holes (root mean square), with the largest misses on wide gaps. Their differences between two substrates under one metal beat predicting none, though for electrons only narrowly without the gaps of over 5 eV, but those between two metals on one substrate didn't: they were 0.44 eV off against 0.38, though 70% of those measured at 0.2 eV or more had the right sign. The works were compared with those of 62 pairs, mostly from liquid drops on ceramics or glass and then raised by 28% (the median by which the solid metals' calculated surface energies exceed their liquids' measured surface tensions), and were 0.76 J/m² too high on average, most of all on nitrides, SiC and diamond, and their differences were worse than predicting none (1.04 against 0.54 J/m²). The dipole is unchecked. Where two metals' barriers were calculated to differ by 0.65 eV or more, the measured difference was typically a third of that, so a ranking of metals is the calculation's, and may not hold in real contacts. The 25 electron barriers that were calculated at 0.6 eV or less, with 1.5 eV or more for holes, were 0.5 eV too low on average. About a fifth of the library was added after this comparison: most of its magnets, ordered alloys and semimetals, every crystal of over 24 atoms, and those with Pr, Nd or a noble gas. Eleven electron barriers with those metals, seven of them Cr's, were then 0.77 eV off, or 0.43 without Cr on BN, which was 2.2 eV too low. Three more were stopped unfinished.", "properties": {"electron barrier": {"bar": "missed, with an error in a change of substrate of 0.63 eV, against a bar of 0.40 and 1.31 for predicting no change", "least_change_taken_as_resolved": "0.65 eV"}, "hole barrier": {"bar": "missed, with an error in a change of substrate of 0.80 eV, against a bar of 0.40 and 1.71 for predicting no change", "least_change_taken_as_resolved": "0.8 eV"}}, "failed": {"a barrier's change between two metals on one substrate": "an error of 0.44 eV, against a bar of 0.40 and 0.38 for predicting no change", "work of separation": "an error in a change of 1.04 J/m², against a bar of 0.45 and 0.54 for predicting no change"}}, "warnings": ["Nothing tests whether the two crystals would react, or whether this interface could be grown. Other faces, endings or oxygen contents can give very different values."], "caution": "Some of these results are doubtful; see the notes after them.", "substrate": {"formula": "ZnS", "space_group": "F-43m", "lattice_lengths_A": [5.37, 5.37, 5.37], "face": "(110)", "cells_in_the_ending": 1, "outer_planes_before_relaxing": "ZnS, ZnS at 1.9 Å", "hse06_gap_eV": 3.4, "spin_orbit_coupling_included": true, "bare_ionisation_energy_eV": 6.79, "bare_electron_affinity_eV": 3.39}, "film": {"formula": "Tc", "space_group": "P6_3/mmc", "lattice_lengths_A": [2.733, 2.733, 4.377], "face": "(10-11)", "cells_in_the_ending": 1, "outer_planes_before_relaxing": "Tc, Tc at 0.3 Å, Tc at 2.1 Å, Tc at 2.4 Å", "bare_work_function_eV": 4.89}, "fit": "6 cells of Tc(10-11) on 4 of ZnS(110), with [1-10-1] along [1-1-2], in 81.6 Å² and 152 atoms; the film is strained by +2.4% and −2.4% in the plane and +0.4% along its normal", "values": {"electron_barrier_eV": 0.8, "hole_barrier_eV": 2.61, "work_of_separation_J_per_m2": 2.39, "shortest_distance_across_A": 2.29, "interface_dipole_eV": 0.71}, "standard_errors": {}, "definitions": {"electron_barrier_eV": "The substrate's conduction edge less the Fermi level.", "hole_barrier_eV": "The Fermi level less the substrate's valence edge.", "work_of_separation_J_per_m2": "The energy to part the interface into two relaxed slabs, with the film still strained.", "shortest_distance_across_A": "The shortest distance between an atom of the substrate and one of the film.", "interface_dipole_eV": "How far joining raises the film's levels against the substrate's, from where a common vacuum level puts them."}, "search": ["the learned potential PET-MAD, with D3's dispersion, relaxed 32 placings, and has a work of separation of 2.52 J/m² for this one", "ZnS ends, before relaxing and in one cell of its face, in ZnS, ZnS at 1.9 Å", "Tc ends, before relaxing and in one cell of its face, in Tc, Tc at 0.3 Å, Tc at 2.1 Å, Tc at 2.4 Å"], "other_endings": [], "bonding": "shortest distance across 2.29 Å (Tc–S, the film's atom first); contacts within 1.17 times their covalent radii and 0.7 Å of both atoms' shortest: Tc–S 17.2 per nm² at 2.29–2.54 Å, Tc–Zn 17.2 per nm² at 2.52–2.90 Å", "structure": {"cell_A": [[3.798, 5.37, 0.0], [-11.392, 5.37, 0.0], [0.0, 0.0, 43.2]], "symbols": "Zn S Zn S Zn S Zn S Zn S Zn S Zn S Zn S Zn S Zn S Zn S Zn S Zn S Zn S Zn S Zn S Zn S Zn S Zn S Zn S Zn S Zn S Zn S Zn S Zn S Zn S Zn S Zn S Zn S Zn S Zn S Zn S Zn S Zn S Zn S Zn S Zn S Zn S Zn S Zn S Tc Tc Tc Tc Tc Tc Tc Tc Tc Tc Tc Tc Tc Tc Tc Tc Tc Tc Tc Tc Tc Tc Tc Tc Tc Tc Tc Tc Tc Tc Tc Tc Tc Tc Tc Tc Tc Tc Tc Tc Tc Tc Tc Tc Tc Tc Tc Tc Tc Tc Tc Tc Tc Tc Tc Tc Tc Tc Tc Tc Tc Tc Tc Tc Tc Tc Tc Tc Tc Tc Tc Tc", "substrate_atoms": 80, "positions_from_the_learned_potential_A": [[-5.7, 8.44, 7.28], [-7.6, 4.12, 6.72], [-7.59, 5.37, 8.66], [-5.7, 6.71, 8.76], [-5.7, 8.07, 10.67], [-7.59, 9.42, 10.62], [-7.6, 5.37, 12.54], [-5.7, 6.71, 12.54], [-5.7, 8.06, 14.44], [-7.6, 4.03, 14.44], [-7.6, 5.37, 16.34], [-5.7, 6.71, 16.34], [-5.7, 8.06, 18.23], [-7.6, 9.4, 18.23], [-7.58, 5.41, 20.07], [-5.71, 6.77, 20.2], [-5.61, 8.04, 22.17], [-7.61, 9.24, 21.94], [-7.21, 5.08, 23.84], [-5.2, 7.47, 24.49], [-5.7, 3.07, 7.28], [-3.8, 4.12, 6.72], [-3.8, 5.37, 8.66], [-1.9, 6.71, 8.76], [-5.7, 2.7, 10.67], [-7.59, 4.05, 10.62], [-3.8, 5.37, 12.54], [-1.9, 6.71, 12.54], [-5.7, 2.69, 14.44], [-3.8, 4.03, 14.44], [-3.8, 5.37, 16.34], [-1.9, 6.71, 16.34], [-1.9, 8.06, 18.23], [-7.6, 4.03, 18.23], [-3.86, 5.41, 20.08], [-1.91, 6.67, 20.11], [-1.86, 7.92, 22.03], [-7.52, 3.99, 21.9], [-4.43, 4.54, 24.12], [-1.73, 6.87, 24.17], [1.9, 3.07, 7.28], [-7.6, 9.49, 6.72], [-7.59, 10.74, 8.66], [-9.49, 6.71, 8.76], [1.9, 2.7, 10.67], [0.0, 4.05, 10.62], [3.8, 5.37, 12.54], [-9.49, 6.71, 12.54], [1.9, 2.69, 14.44], [-7.6, 9.4, 14.44], [0.0, 0.0, 16.34], [-9.49, 6.71, 16.34], [1.9, 2.69, 18.23], [-0.0, 4.03, 18.23], [-7.6, 10.72, 20.12], [-9.51, 6.68, 20.18], [1.79, 2.59, 22.11], [0.07, 4.13, 21.94], [-7.91, 10.16, 23.94], [-10.03, 7.26, 24.46], [-1.9, 3.07, 7.28], [-0.0, 4.12, 6.72], [0.0, 5.37, 8.66], [-1.9, 1.34, 8.76], [-1.9, 2.7, 10.67], [-3.8, 4.05, 10.62], [-0.0, 5.37, 12.54], [-1.9, 1.34, 12.54], [-1.9, 2.69, 14.44], [-0.0, 4.03, 14.44], [0.0, 5.37, 16.34], [-1.9, 1.34, 16.34], [-1.9, 2.69, 18.23], [-3.8, 4.03, 18.23], [0.05, 5.44, 20.06], [-1.86, 1.39, 20.18], [-1.9, 2.92, 21.91], [-3.9, 4.06, 21.95], [0.46, 4.8, 24.09], [-1.89, 2.49, 24.18], [-7.21, 7.86, 36.48], [1.61, 3.51, 36.23], [0.5, 1.68, 34.44], [-8.35, 7.81, 34.2], [1.26, 3.33, 32.39], [-7.59, 9.46, 32.03], [-8.74, 7.68, 30.32], [0.12, 3.07, 29.96], [-8.0, 9.38, 28.24], [-9.87, 7.44, 27.89], [-0.3, 2.89, 25.97], [2.26, 3.68, 25.89], [-1.51, 5.17, 36.48], [-4.09, 6.2, 36.23], [-5.19, 4.36, 34.44], [-2.65, 5.13, 34.2], [-4.43, 6.02, 32.39], [-1.89, 6.77, 32.03], [-3.05, 5.01, 30.31], [-5.58, 5.74, 29.95], [-2.29, 6.67, 28.16], [-4.22, 4.78, 27.84], [-5.95, 5.65, 25.99], [-3.43, 6.39, 25.77], [3.55, 5.17, 36.48], [0.97, 6.2, 36.23], [-0.13, 4.36, 34.44], [2.41, 5.13, 34.2], [0.63, 6.02, 32.39], [-0.63, 1.4, 32.03], [2.0, 5.02, 30.31], [-0.52, 5.77, 29.94], [-1.02, 1.31, 28.14], [0.84, 4.68, 27.85], [-0.93, 5.63, 26.13], [1.67, 6.29, 25.82], [-2.14, 7.86, 36.48], [-4.72, 8.88, 36.23], [-5.83, 7.05, 34.44], [-3.29, 7.81, 34.2], [-5.06, 8.7, 32.39], [-6.33, 4.09, 32.03], [-3.68, 7.69, 30.3], [-6.21, 8.44, 29.96], [-6.7, 3.99, 28.17], [-4.8, 7.42, 27.87], [-6.68, 8.28, 26.17], [-4.11, 9.09, 25.92], [-0.88, 2.49, 36.48], [-3.46, 3.51, 36.23], [-0.76, 7.05, 34.44], [-2.02, 2.44, 34.2], [-3.8, 3.33, 32.39], [-1.26, 4.09, 32.03], [-2.42, 2.32, 30.3], [-4.94, 3.07, 29.94], [-1.66, 3.99, 28.2], [-3.55, 2.04, 27.82], [-5.36, 2.94, 26.09], [-2.76, 3.73, 25.94], [-6.58, 5.17, 36.48], [-9.15, 6.2, 36.23], [-6.46, 9.73, 34.44], [-7.72, 5.13, 34.2], [-9.49, 6.02, 32.39], [-6.96, 6.77, 32.03], [-8.12, 5.01, 30.31], [-10.66, 5.77, 29.95], [-7.33, 6.68, 28.17], [-9.25, 4.72, 27.86], [-11.0, 5.64, 26.19], [-8.47, 6.31, 25.89]], "relaxed_positions_A": [[-5.7, 8.44, 7.28], [-7.6, 4.12, 6.72], [-7.59, 5.37, 8.66], [-5.7, 6.71, 8.76], [-5.7, 8.07, 10.67], [-7.59, 9.42, 10.62], [-7.6, 5.37, 12.54], [-5.7, 6.71, 12.54], [-5.7, 8.06, 14.44], [-7.6, 4.03, 14.44], [-7.6, 5.37, 16.34], [-5.7, 6.71, 16.34], [-5.7, 8.06, 18.23], [-7.6, 9.4, 18.23], [-7.57, 5.4, 20.09], [-5.71, 6.78, 20.2], [-5.61, 8.07, 22.2], [-7.61, 9.26, 21.96], [-7.2, 5.11, 23.83], [-5.21, 7.48, 24.51], [-5.7, 3.07, 7.28], [-3.8, 4.12, 6.72], [-3.8, 5.37, 8.66], [-1.9, 6.71, 8.76], [-5.7, 2.7, 10.67], [-7.59, 4.05, 10.62], [-3.8, 5.37, 12.54], [-1.9, 6.71, 12.54], [-5.7, 2.69, 14.44], [-3.8, 4.03, 14.44], [-3.8, 5.37, 16.34], [-1.9, 6.71, 16.34], [-1.9, 8.06, 18.23], [-7.6, 4.03, 18.23], [-3.87, 5.41, 20.09], [-1.91, 6.66, 20.1], [-1.85, 7.9, 22.04], [-7.51, 3.98, 21.9], [-4.49, 4.57, 24.14], [-1.72, 6.89, 24.19], [1.9, 3.07, 7.28], [-7.6, 9.49, 6.72], [-7.59, 10.74, 8.66], [-9.49, 6.71, 8.76], [1.9, 2.7, 10.67], [0.0, 4.05, 10.62], [3.8, 5.37, 12.54], [-9.49, 6.71, 12.54], [1.9, 2.69, 14.44], [-7.6, 9.4, 14.44], [0.0, 0.0, 16.34], [-9.49, 6.71, 16.34], [1.9, 2.69, 18.23], [0.0, 4.03, 18.23], [-7.59, 10.72, 20.14], [-9.5, 6.68, 20.18], [1.8, 2.59, 22.13], [0.07, 4.12, 21.95], [-7.97, 10.25, 23.95], [-10.07, 7.21, 24.44], [-1.9, 3.07, 7.28], [-0.0, 4.12, 6.72], [0.0, 5.37, 8.66], [-1.9, 1.34, 8.76], [-1.9, 2.7, 10.67], [-3.8, 4.05, 10.62], [0.0, 5.37, 12.54], [-1.9, 1.34, 12.54], [-1.9, 2.69, 14.44], [0.0, 4.03, 14.44], [0.0, 5.37, 16.34], [-1.9, 1.34, 16.34], [-1.9, 2.69, 18.23], [-3.8, 4.03, 18.23], [0.05, 5.44, 20.07], [-1.86, 1.39, 20.17], [-1.91, 2.92, 21.92], [-3.9, 4.07, 21.95], [0.43, 4.75, 24.13], [-1.87, 2.42, 24.17], [-7.23, 7.88, 36.46], [1.59, 3.54, 36.21], [0.48, 1.7, 34.42], [-8.37, 7.83, 34.18], [1.24, 3.35, 32.37], [-7.61, 9.48, 32.01], [-8.8, 7.68, 30.27], [0.12, 3.1, 29.97], [-8.05, 9.35, 28.22], [-9.89, 7.42, 27.89], [-0.33, 2.87, 25.99], [2.31, 3.65, 25.88], [-1.53, 5.2, 36.46], [-4.11, 6.22, 36.21], [-5.21, 4.39, 34.42], [-2.67, 5.15, 34.18], [-4.45, 6.04, 32.37], [-1.92, 6.8, 32.01], [-3.08, 5.0, 30.26], [-5.57, 5.76, 29.98], [-2.35, 6.63, 28.14], [-4.21, 4.77, 27.88], [-5.95, 5.65, 26.08], [-3.4, 6.38, 25.79], [3.53, 5.2, 36.46], [0.95, 6.22, 36.21], [-0.15, 4.39, 34.42], [2.39, 5.15, 34.18], [0.61, 6.04, 32.37], [-0.65, 1.43, 32.01], [1.96, 5.0, 30.27], [-0.51, 5.78, 29.96], [-1.06, 1.28, 28.1], [0.84, 4.69, 27.88], [-0.92, 5.66, 26.14], [1.69, 6.23, 25.84], [-2.17, 7.88, 36.46], [-4.74, 8.91, 36.21], [-5.85, 7.07, 34.42], [-3.31, 7.83, 34.18], [-5.09, 8.72, 32.37], [-6.35, 4.11, 32.01], [-3.72, 7.68, 30.25], [-6.2, 8.46, 29.97], [-6.74, 3.95, 28.15], [-4.83, 7.42, 27.89], [-6.69, 8.26, 26.18], [-4.11, 9.13, 25.9], [-0.9, 2.51, 36.46], [-3.48, 3.54, 36.21], [-0.78, 7.07, 34.42], [-2.04, 2.46, 34.18], [-3.82, 3.35, 32.37], [-1.28, 4.11, 32.01], [-2.46, 2.31, 30.25], [-4.92, 3.08, 29.97], [-1.7, 3.97, 28.12], [-3.57, 2.04, 27.81], [-5.33, 2.91, 26.1], [-2.77, 3.74, 25.88], [-6.6, 5.2, 36.46], [-9.17, 6.22, 36.21], [-6.48, 9.76, 34.42], [-7.74, 5.15, 34.18], [-9.52, 6.04, 32.37], [-6.98, 6.8, 32.01], [-8.15, 5.0, 30.28], [-10.64, 5.77, 29.97], [-7.38, 6.64, 28.17], [-9.23, 4.72, 27.88], [-10.96, 5.62, 26.21], [-8.44, 6.31, 25.84]], "largest_force_eV_per_A": 0.068}, "notes_on_the_results": {"known_limit": "The crystals have begun to react or mix, which the values include, where atoms have lost at least half of their shortest bonds to their own crystal and are bonded to the other: 2 Zn of ZnS (from S to Tc) and 2 S of ZnS (from Zn to Tc). Against measurements of liquid metals on crystals with a gap, this method's works of separation did worse than predicting no change. They are those of ideal, clean faces, and can be many times the measured ones, above all on diamond, SiC and nitrides. Our DFT code often warns that a k-mesh, which is shifted off Γ, lacks the crystal's symmetry. For 107 bulk crystals with that warning, the HSE06 gaps were within 0.1 eV of VASP's. Its effect on the slabs is untested."}, "run_times": ["structure search with the learned potential PET-MAD and D3 (152 atoms): 329 s on 16 vCPUs (AMD EPYC).", "r²SCAN+rVV10 potentials and edges of a bulk crystal in our DFT code (2 atoms): 4 s on 16 vCPUs (AMD EPYC).", "HSE06 band edges of a bulk crystal in our DFT code (2 atoms): 9 s on 16 vCPUs (Intel Xeon).", "r²SCAN+rVV10 relaxation of a slab in our DFT code, 3 runs (72 to 152 atoms): 37 to 1,440 s each on 16 vCPUs (AMD EPYC, Intel Xeon).", "r²SCAN+rVV10 single point of a slab in our DFT code (152 atoms): 356 s on 60 vCPUs (AMD EPYC).", "r²SCAN+rVV10 single point of a slab in our DFT code, 2 runs (72 to 80 atoms): 88 to 160 s each on 16 vCPUs (AMD EPYC, Intel Xeon)."]}